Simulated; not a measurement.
{"material": "Fm-3m PbSe(110) on R-3m TlBiS₂(10-14)", "family": "junctions of semiconductors and insulators", "design": {"substrate": "TlBiS2", "film": "PbSe", "fit": 1}, "method": "One abrupt interface between two stoichiometric slabs in vacuum, at 0 K, with the film strained to the substrate. Indices are on the axes of each space group's standard setting. Each crystal was relaxed beforehand in r²SCAN+rVV10 in VASP. The learned potential PET-MAD ranked its faces and endings, and with D3 chose the arrangement, and but for magnetic metals and some other magnets set the film's thinning and inner displacements and each slab's far face, which DFT holds as they are. r²SCAN+rVV10 in our DFT code (PAW, 480 eV, dipole correction) relaxed up to 6 Å on each side of the interface, and the same atoms of each slab alone, for up to three pairs of endings. The values are those of the pair with the highest work of separation less the cost of its two cuts, which is the potential's less what the bare slabs gain in DFT. Band edges are those of the unstrained bulk crystals in HSE06, plus any spin–orbit shift, lined up by the atoms' potentials in each slab's middle, and followed to the interface along any field there. The spin–orbit shifts of TlBiS₂ and PbSe are HSE06's own, on that build. They're how far the whole zone's edges move, against the mean potential, when the coupling is turned on.", "check_against_measurements": {"summary": "The valence offsets were compared with published measurements on 103 pairs, whatever face was measured, and the conduction offsets on 40, many of them derived from measured gaps. They were 0.91 and 0.93 eV off (root mean square). Half of the valence offsets were within 0.38 eV, but 19 missed by over 1 eV, and the worst by 3.9 eV. Sorted afterwards, those with a face that is said to be made neutral by a partly filled plane, or with a warning of a field, did no better than predicting no change, and those with a gap of over 6 eV were about 1.2 eV off. The work and the dipole are unchecked. About a fifth of the library was added after this comparison: most of its magnets, ordered alloys and semimetals, every crystal of over 24 atoms, and those with Pr, Nd or a noble gas.", "properties": {"valence offset": {"bar": "missed, with a mean error in a change of 0.92 eV, against a bar of 0.35 and 1.76 for predicting no change", "least_change_taken_as_resolved": "0.95 eV"}, "conduction offset": {"bar": "missed, with a mean error in a change of 0.70 eV, against a bar of 0.35 and 1.42 for predicting no change", "least_change_taken_as_resolved": "0.95 eV"}}}, "known_limit": "Our DFT code often warns that a k-mesh, which is shifted off Γ, lacks the crystal's symmetry. For 107 bulk crystals with that warning, the HSE06 gaps were within 0.1 eV of VASP's. Its effect on the slabs is untested.", "warnings": ["Nothing tests how far the two crystals would react in time, or whether this interface could be grown. Other faces, endings or oxygen contents can give very different values."], "caution": "Some of these results are doubtful; see the notes after them.", "substrate": {"formula": "TlBiS2", "space_group": "R-3m", "lattice_lengths_A": [4.101, 4.101, 22.053], "face": "(10-14)", "cells_in_the_ending": 1, "outer_planes_before_relaxing": "TlBiS₂, TlBiS₂ at 3.1 Å", "on_the_relaxed_bare_face": "each element's outermost atom lies at a depth of 0.0 Å for Tl, 0.1 Å for S and 0.2 Å for Bi", "hse06_gap_eV": 0.23, "r2scan_rvv10_gap_without_spin_orbit_coupling_eV": 0.58, "spin_orbit_coupling_included": true, "bare_ionisation_energy_eV": 4.53, "bare_electron_affinity_eV": 4.3}, "film": {"formula": "PbSe", "space_group": "Fm-3m", "lattice_lengths_A": [6.145, 6.145, 6.145], "face": "(110)", "cells_in_the_ending": 1, "outer_planes_before_relaxing": "PbSe, PbSe at 2.2 Å", "on_the_relaxed_bare_face": "each element's outermost atom lies at a depth of 0.0 Å for Se and 0.1 Å for Pb", "note": "The lattice lengths are the unstrained crystal's, and the bare levels the strained film's.", "hse06_gap_eV": 0.15, "r2scan_rvv10_gap_without_spin_orbit_coupling_eV": 0.57, "spin_orbit_coupling_included": true, "bare_ionisation_energy_eV": 4.69, "bare_electron_affinity_eV": 4.53}, "fit": "4 cells of PbSe(110) on 3 of TlBiS₂(10-14), with [1-10] along [20-2-1], in 107.6 Å² and 184 atoms; the film is strained by +0.6% and +0.1% in the plane and −0.4% along its normal", "values": {"valence_offset_eV": 0.07, "conduction_offset_eV": -0.01, "work_of_separation_J_per_m2": 0.5, "shortest_distance_across_A": 2.88, "interface_dipole_eV": 0.22, "alignment": "between types I and II, as the two conduction edges are nearly level"}, "standard_errors": {}, "definitions": {"valence_offset_eV": "The film's valence edge less the substrate's.", "conduction_offset_eV": "The film's conduction edge less the substrate's.", "work_of_separation_J_per_m2": "The energy to part the interface into two relaxed slabs, with the film still strained.", "shortest_distance_across_A": "The shortest distance between an atom of the substrate and one of the film.", "interface_dipole_eV": "How far joining raises the film's levels against the substrate's, from where a common vacuum level puts them."}, "search": ["the learned potential PET-MAD, with D3's dispersion, relaxed 32 placings, and has a work of separation of 0.47 J/m² for this one", "TlBiS₂ ends, before relaxing and in one cell of its face, in TlBiS₂, TlBiS₂ at 3.1 Å", "PbSe ends, before relaxing and in one cell of its face, in PbSe, PbSe at 2.2 Å"], "other_endings": [], "bonding": "shortest distance across 2.88 Å (Pb–S, the film's atom first); contacts within 1.17 times their covalent radii and 0.7 Å of both atoms' shortest: Pb–S 0.9 per nm² at 2.88 Å, Se–Bi 1.9 per nm² at 2.90–3.13 Å, Pb–Tl 0.9 per nm² at 3.32 Å", "structure": {"cell_A": [[0.0, 8.744, 0.0], [-12.302, 0.0, 0.0], [0.0, 0.0, 60.48]], "symbols": "S Tl Bi S S Tl Bi S S Tl Bi S S Tl Bi S S Tl Bi S S Tl Bi S S Tl Bi S S Tl Bi S S Tl Bi S S Tl Bi S S Tl Bi S S Tl Bi S S Tl Bi S S Tl Bi S S Tl Bi S S Tl Bi S S Tl Bi S S Tl Bi S S Tl Bi S S Tl Bi S S Tl Bi S S Tl Bi S S Tl Bi S S Tl Bi S Pb Se Pb Se Pb Se Pb Se Pb Se Pb Se Pb Se Pb Se Pb Se Pb Se Pb Se Pb Se Pb Se Pb Se Pb Se Pb Se Pb Se Pb Se Pb Se Pb Se Pb Se Pb Se Pb Se Pb Se Pb Se Pb Se Pb Se Pb Se Pb Se Pb Se Pb Se Pb Se Pb Se Pb Se Pb Se Pb Se Pb Se Pb Se Pb Se Pb Se Pb Se Pb Se Pb Se Pb Se", "substrate_atoms": 96, "positions_from_the_learned_potential_A": [[-8.2, 6.5, 7.67], [-6.15, 4.0, 7.46], [-6.15, 8.3, 7.78], [-4.1, 1.66, 7.84], [-6.15, 8.42, 10.37], [-4.09, 6.01, 10.64], [-4.1, 1.71, 10.51], [-6.14, 3.6, 10.69], [-8.2, 1.54, 13.48], [-6.15, 7.87, 13.63], [-6.15, 3.5, 13.63], [-4.1, 5.46, 13.77], [-6.15, 3.46, 16.47], [-4.1, 1.05, 16.61], [-4.1, 5.42, 16.61], [-6.15, 7.38, 16.76], [-8.2, 5.39, 19.45], [-6.15, 2.98, 19.6], [-6.15, 7.35, 19.6], [-4.1, 0.56, 19.74], [-6.15, 7.31, 22.44], [-4.1, 4.9, 22.58], [-4.1, 0.53, 22.58], [-6.15, 2.49, 22.73], [-8.21, 0.46, 25.44], [-6.14, 6.77, 25.87], [-6.13, 2.41, 25.68], [-4.1, 4.36, 25.9], [-6.09, 2.29, 28.51], [-8.29, 0.02, 28.55], [-8.4, 4.34, 28.58], [-6.29, 5.95, 29.34], [-4.1, 6.5, 7.67], [-2.05, 4.0, 7.46], [-2.05, 8.3, 7.78], [-0.0, 1.66, 7.84], [-2.05, 8.42, 10.37], [-12.29, 6.01, 10.64], [-12.3, 1.71, 10.51], [-2.04, 3.6, 10.69], [-4.1, 1.54, 13.48], [-2.05, 7.87, 13.63], [-2.05, 3.5, 13.63], [-0.0, 5.46, 13.77], [-2.05, 3.46, 16.47], [-0.0, 1.05, 16.61], [-0.0, 5.42, 16.61], [-2.05, 7.38, 16.76], [-4.1, 5.39, 19.45], [-2.05, 2.98, 19.6], [-2.05, 7.35, 19.6], [-0.0, 0.56, 19.74], [-2.05, 7.31, 22.44], [-0.0, 4.9, 22.58], [-0.0, 0.53, 22.58], [-2.05, 2.49, 22.73], [-4.1, 0.47, 25.4], [-2.07, 6.78, 25.67], [-2.1, 2.38, 25.61], [-0.04, 4.37, 25.77], [-2.07, 2.25, 28.39], [-4.08, 8.63, 28.6], [-4.02, 4.17, 28.74], [-1.85, 6.14, 28.95], [-0.0, 6.5, 7.67], [-10.25, 4.0, 7.46], [-10.26, 8.3, 7.78], [-8.2, 1.66, 7.84], [-10.25, 8.42, 10.37], [-8.19, 6.01, 10.64], [-8.2, 1.71, 10.51], [-10.24, 3.6, 10.69], [-12.3, 1.54, 13.48], [-10.25, 7.87, 13.63], [-10.25, 3.5, 13.63], [-8.2, 5.46, 13.77], [-10.25, 3.46, 16.47], [-8.2, 1.05, 16.61], [-8.2, 5.42, 16.61], [-10.25, 7.38, 16.76], [-12.3, 5.39, 19.45], [-10.25, 2.98, 19.6], [-10.25, 7.35, 19.6], [-8.2, 0.56, 19.74], [-10.25, 7.31, 22.44], [-8.2, 4.9, 22.58], [-8.2, 0.53, 22.58], [-10.25, 2.49, 22.73], [-12.29, 0.45, 25.44], [-10.22, 6.72, 25.48], [-10.21, 2.35, 25.57], [-8.15, 4.35, 25.85], [-10.23, 2.2, 28.26], [-12.18, 0.07, 28.37], [-12.22, 4.4, 28.39], [-10.29, 6.22, 28.46], [-0.33, 7.99, 52.97], [-9.85, 7.99, 53.02], [-9.75, 1.43, 51.09], [-0.54, 1.43, 51.05], [-0.55, 7.99, 48.69], [-9.67, 7.99, 48.69], [-9.73, 1.43, 46.62], [-0.5, 1.43, 46.62], [-0.5, 7.99, 44.45], [-9.73, 7.99, 44.45], [-9.73, 1.43, 42.29], [-0.5, 1.43, 42.29], [-0.5, 7.99, 40.12], [-9.73, 7.99, 40.12], [-9.73, 1.43, 37.96], [-0.5, 1.43, 37.96], [-0.48, 7.98, 35.87], [-9.72, 8.02, 35.85], [-9.7, 1.38, 33.42], [-0.51, 1.38, 33.51], [-0.83, 7.64, 31.33], [-9.67, 8.01, 31.51], [-6.48, 7.99, 52.97], [-3.69, 7.99, 53.02], [-3.6, 1.43, 51.09], [-6.69, 1.43, 51.05], [-6.71, 7.99, 48.69], [-3.52, 7.99, 48.69], [-3.58, 1.43, 46.62], [-6.65, 1.43, 46.62], [-6.65, 7.99, 44.45], [-3.58, 7.99, 44.45], [-3.58, 1.43, 42.29], [-6.65, 1.43, 42.29], [-6.65, 7.99, 40.12], [-3.58, 7.99, 40.12], [-3.58, 1.43, 37.96], [-6.65, 1.43, 37.96], [-6.71, 8.0, 35.85], [-3.55, 7.99, 35.87], [-3.61, 1.36, 33.65], [-6.65, 1.44, 33.66], [-6.74, 7.79, 31.47], [-3.6, 8.01, 31.66], [-0.33, 3.62, 52.97], [-9.85, 3.62, 53.02], [-9.75, 5.8, 51.09], [-0.54, 5.81, 51.05], [-0.55, 3.62, 48.69], [-9.67, 3.62, 48.69], [-9.73, 5.8, 46.62], [-0.5, 5.8, 46.62], [-0.5, 3.62, 44.45], [-9.73, 3.62, 44.45], [-9.73, 5.8, 42.29], [-0.5, 5.8, 42.29], [-0.5, 3.62, 40.12], [-9.73, 3.62, 40.12], [-9.73, 5.8, 37.96], [-0.5, 5.8, 37.96], [-0.5, 3.54, 35.79], [-9.72, 3.63, 35.88], [-9.74, 5.81, 33.42], [-0.53, 5.67, 33.43], [-0.67, 3.44, 31.59], [-9.57, 3.69, 31.44], [-6.48, 3.62, 52.97], [-3.69, 3.62, 53.02], [-3.6, 5.8, 51.09], [-6.69, 5.81, 51.05], [-6.71, 3.62, 48.69], [-3.52, 3.62, 48.69], [-3.58, 5.8, 46.62], [-6.65, 5.8, 46.62], [-6.65, 3.62, 44.45], [-3.58, 3.62, 44.45], [-3.58, 5.8, 42.29], [-6.65, 5.8, 42.29], [-6.65, 3.62, 40.12], [-3.58, 3.62, 40.12], [-3.58, 5.8, 37.96], [-6.65, 5.8, 37.96], [-6.73, 3.55, 35.83], [-3.54, 3.63, 35.9], [-3.61, 5.79, 33.62], [-6.66, 5.8, 33.57], [-6.64, 3.59, 31.63], [-3.55, 3.6, 31.6]], "relaxed_positions_A": [[-8.2, 6.5, 7.67], [-6.15, 4.0, 7.46], [-6.15, 8.3, 7.78], [-4.1, 1.66, 7.84], [-6.15, 8.42, 10.37], [-4.09, 6.01, 10.64], [-4.1, 1.71, 10.51], [-6.14, 3.6, 10.69], [-8.2, 1.54, 13.48], [-6.15, 7.87, 13.63], [-6.15, 3.5, 13.63], [-4.1, 5.46, 13.77], [-6.15, 3.46, 16.47], [-4.1, 1.05, 16.61], [-4.1, 5.42, 16.61], [-6.15, 7.38, 16.76], [-8.2, 5.39, 19.45], [-6.15, 2.98, 19.6], [-6.15, 7.35, 19.6], [-4.1, 0.56, 19.74], [-6.15, 7.31, 22.44], [-4.1, 4.9, 22.58], [-4.1, 0.53, 22.58], [-6.15, 2.49, 22.73], [-8.21, 0.45, 25.43], [-6.15, 6.78, 25.88], [-6.12, 2.43, 25.68], [-4.11, 4.37, 25.85], [-6.09, 2.32, 28.51], [-8.28, 0.03, 28.53], [-8.41, 4.35, 28.6], [-6.28, 5.98, 29.31], [-4.1, 6.5, 7.67], [-2.05, 4.0, 7.46], [-2.05, 8.3, 7.78], [-0.0, 1.66, 7.84], [-2.05, 8.42, 10.37], [-12.29, 6.01, 10.64], [-12.3, 1.71, 10.51], [-2.04, 3.6, 10.69], [-4.1, 1.54, 13.48], [-2.05, 7.87, 13.63], [-2.05, 3.5, 13.63], [0.0, 5.46, 13.77], [-2.05, 3.46, 16.47], [0.0, 1.05, 16.61], [0.0, 5.42, 16.61], [-2.05, 7.38, 16.76], [-4.1, 5.39, 19.45], [-2.05, 2.98, 19.6], [-2.05, 7.35, 19.6], [0.0, 0.56, 19.74], [-2.05, 7.31, 22.44], [0.0, 4.9, 22.58], [0.0, 0.53, 22.58], [-2.05, 2.49, 22.73], [-4.1, 0.46, 25.4], [-2.08, 6.81, 25.68], [-2.12, 2.39, 25.61], [-0.05, 4.37, 25.73], [-2.09, 2.27, 28.38], [-4.1, 8.65, 28.58], [-4.02, 4.22, 28.76], [-1.86, 6.15, 28.91], [-0.0, 6.5, 7.67], [-10.25, 4.0, 7.46], [-10.26, 8.3, 7.78], [-8.2, 1.66, 7.84], [-10.25, 8.42, 10.37], [-8.19, 6.01, 10.64], [-8.2, 1.71, 10.51], [-10.24, 3.6, 10.69], [-12.3, 1.54, 13.48], [-10.25, 7.87, 13.63], [-10.25, 3.5, 13.63], [-8.2, 5.46, 13.77], [-10.25, 3.46, 16.47], [-8.2, 1.05, 16.61], [-8.2, 5.42, 16.61], [-10.25, 7.38, 16.76], [-12.3, 5.39, 19.45], [-10.25, 2.98, 19.6], [-10.25, 7.35, 19.6], [-8.2, 0.56, 19.74], [-10.25, 7.31, 22.44], [-8.2, 4.9, 22.58], [-8.2, 0.53, 22.58], [-10.25, 2.49, 22.73], [-12.29, 0.45, 25.44], [-10.21, 6.74, 25.48], [-10.2, 2.35, 25.57], [-8.15, 4.36, 25.83], [-10.24, 2.2, 28.26], [-12.22, 0.11, 28.37], [-12.23, 4.43, 28.35], [-10.29, 6.25, 28.44], [-0.32, 8.0, 52.95], [-9.84, 8.0, 53.0], [-9.74, 1.44, 51.06], [-0.53, 1.44, 51.03], [-0.55, 8.0, 48.67], [-9.66, 8.0, 48.67], [-9.72, 1.44, 46.59], [-0.49, 1.44, 46.59], [-0.49, 8.0, 44.43], [-9.72, 8.0, 44.43], [-9.72, 1.44, 42.26], [-0.49, 1.44, 42.26], [-0.49, 8.0, 40.1], [-9.72, 8.0, 40.1], [-9.72, 1.44, 37.93], [-0.49, 1.44, 37.93], [-0.49, 7.99, 35.86], [-9.71, 8.03, 35.79], [-9.71, 1.39, 33.42], [-0.51, 1.38, 33.49], [-0.79, 7.7, 31.35], [-9.68, 8.03, 31.49], [-6.47, 8.0, 52.95], [-3.69, 8.0, 53.0], [-3.59, 1.44, 51.06], [-6.68, 1.44, 51.03], [-6.7, 8.0, 48.67], [-3.51, 8.0, 48.67], [-3.57, 1.44, 46.59], [-6.64, 1.44, 46.59], [-6.64, 8.0, 44.43], [-3.57, 8.0, 44.43], [-3.57, 1.44, 42.26], [-6.64, 1.44, 42.26], [-6.64, 8.0, 40.1], [-3.57, 8.0, 40.1], [-3.57, 1.44, 37.93], [-6.64, 1.44, 37.93], [-6.72, 8.0, 35.84], [-3.54, 8.0, 35.82], [-3.62, 1.36, 33.62], [-6.64, 1.45, 33.64], [-6.73, 7.82, 31.47], [-3.59, 8.02, 31.62], [-0.32, 3.63, 52.95], [-9.84, 3.63, 53.0], [-9.74, 5.81, 51.06], [-0.53, 5.82, 51.03], [-0.55, 3.63, 48.67], [-9.66, 3.63, 48.67], [-9.72, 5.81, 46.59], [-0.49, 5.81, 46.59], [-0.49, 3.63, 44.43], [-9.72, 3.63, 44.43], [-9.72, 5.81, 42.26], [-0.49, 5.81, 42.26], [-0.49, 3.63, 40.1], [-9.72, 3.63, 40.1], [-9.72, 5.81, 37.93], [-0.49, 5.81, 37.93], [-0.51, 3.56, 35.8], [-9.71, 3.65, 35.83], [-9.75, 5.83, 33.41], [-0.52, 5.7, 33.44], [-0.65, 3.47, 31.58], [-9.61, 3.69, 31.41], [-6.47, 3.63, 52.95], [-3.69, 3.63, 53.0], [-3.59, 5.81, 51.06], [-6.68, 5.82, 51.03], [-6.7, 3.63, 48.67], [-3.51, 3.63, 48.67], [-3.57, 5.81, 46.59], [-6.64, 5.81, 46.59], [-6.64, 3.63, 44.43], [-3.57, 3.63, 44.43], [-3.57, 5.81, 42.26], [-6.64, 5.81, 42.26], [-6.64, 3.63, 40.1], [-3.57, 3.63, 40.1], [-3.57, 5.81, 37.93], [-6.64, 5.81, 37.93], [-6.72, 3.56, 35.82], [-3.53, 3.65, 35.84], [-3.62, 5.81, 33.6], [-6.65, 5.82, 33.55], [-6.65, 3.6, 31.61], [-3.57, 3.6, 31.56]], "largest_force_eV_per_A": 0.016}, "notes_on_the_results": {"warnings": ["Spin–orbit coupling may close or invert TlBiS₂'s gap, so its edges may be out by a few tenths of an eV.", "Spin–orbit coupling may close or invert PbSe's gap, so its edges may be out by a few tenths of an eV.", "The comparison with measurements had no search of the whole zone, and took every spin–orbit shift from r²SCAN, so it doesn't test how the edges of TlBiS₂ and PbSe are found here."]}, "run_times": ["structure search with the learned potential PET-MAD and D3 (184 atoms): 165 s on 16 vCPUs (Intel Xeon).", "r²SCAN+rVV10 potentials and edges of a bulk crystal in our DFT code, 2 runs (2 to 4 atoms): 4 to 7 s each on 16 vCPUs (AMD EPYC, Intel Xeon).", "HSE06 band edges of a bulk crystal in our DFT code, 2 runs (2 to 4 atoms): 6 to 9 s each on 16 vCPUs (AMD EPYC, Intel Xeon).", "r²SCAN+rVV10 relaxation of a slab in our DFT code, 3 runs (88 to 184 atoms): 95 to 842 s each on 16 vCPUs (AMD EPYC, Intel Xeon).", "r²SCAN+rVV10 single point of a slab in our DFT code (184 atoms): 257 s on 60 vCPUs (Intel Xeon).", "r²SCAN+rVV10 single point of a slab in our DFT code, 2 runs (88 to 96 atoms): 147 to 235 s each on 16 vCPUs (AMD EPYC, Intel Xeon).", "HSE06 band edges of TlBiS₂, at listed points and over the zone, in our DFT code (4 atoms): 13 s on 16 vCPUs (AMD EPYC).", "HSE06 band edges of TlBiS₂ over the zone, without and with spin–orbit coupling, each started from r²SCAN, in our DFT code (4 atoms): 46 s on 16 vCPUs (Intel Xeon).", "HSE06 band edges of PbSe, at listed points and over the zone, in our DFT code (2 atoms): 9 s on 16 vCPUs (Intel Xeon).", "HSE06 band edges of PbSe over the zone, without and with spin–orbit coupling, each started from r²SCAN, in our DFT code (2 atoms): 41 s on 16 vCPUs (Intel Xeon)."]}